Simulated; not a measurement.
{"subject": "Diffusion of S in place of Al, with one Al vacancy, along the coincidence interface of Al3Sc(111) with Ru(0001)", "series": ["Vacancies, alone or with a guest, diffusing along the coincidence interface of Al3Sc(111) with Ru(0001), in which the moving element changes", "Diffusion of S in place of Al, with one Al vacancy, along interfaces of Al3Sc (L12), in which the liner or cap changes"], "method": "Plane-wave PAW r²SCAN, at a cutoff of 450 eV, with no spin–orbit coupling, zero-point energy, tunnelling or entropy. The periodic cell has 124 sites and one defect, 10.0 Å from its images. Its size is fixed, as are the atoms at its second interface, 14.1 Å away through the Al3Sc and 8.4 Å on the other side. The perfect crystal's cell has 108 sites, and meshes that are about as dense. A learned potential proposed the defect's forms and the hops between them, some of several atoms at once, from 4.5 Å into the Al3Sc, where heights are negative, to 1.0 Å beyond the interface. The guest wasn't tried on the sites of the Ru or inside that, where it may lie lower. An optimiser of ours then relaxed on r²SCAN's forces the forms that might be lowest, and the forms and saddles of the lowest routes, aiming at 0.03 eV/Å, on 4 k-points and with a Gaussian smearing of 0.25 eV. Those runs had no spin. It passed by those of the host's hops that the potential, corrected by the case's DFT results, put about 0.3 eV or more under their route's top. Hops in which atoms pass from site to site in a ring round the cell, or that take an antisite about half its width from the rest of the defect, were left out. Each relaxed hop was traced from end to end, in steps that move no atom by more than about 1 Å, so a short one may have no points but its ends and its top. No frequencies were calculated. Each energy is a single point on 27 k-points, with a search for lower electronic states, extrapolated from a smearing of 0.15 eV. There the program solves a few k-points and interpolates to the rest, and the search's trials take a coarser mesh. The other methods are such single points on r²SCAN's deciding structures, on 27 k-points, scaled to their own volume of Al3Sc: PBEsol (360 eV, lengths × 0.9961) and RPBE (360 eV, lengths × 1.0128). Lengths, charges and moments are r²SCAN's. A route is a chain of hops that carries S on without end, at least partly along the named direction, and its migration barrier is its highest point over that defect's lowest form. A guest and its vacancy or extra atom travel together, within about half the cell's width, so routes on which they part are left out. Of the host's atoms only Al was sent from site to site, so forms and routes with antisites weren't sought, though any that turned up count. They could raise or lower the barrier. Each migration barrier counts from the lowest state in its own cell, so where the interface binds the mover it can have a higher one than the crystal and still carry more.", "known_errors": "In random cases without a gap, a second search, twice as hard and on another potential, changed the easiest direction's value by 0.03 eV on average (2% of the mean value), and by over 0.1 eV in 4 of 32, and the other direction's by 0.02 eV on average (1% of the mean value), and by over 0.1 eV in 3 of 32. In tests, mostly of metals' grain boundaries, a new search in a cell of about twice the area changed the easiest direction's value by 0.15 eV on average (8% of the mean value), and by over 0.1 eV in 7 of 12, and the other direction's by 0.13 eV on average (6% of the mean value), and by over 0.1 eV in 3 of 11. One ordered boundary or interface at 0 K isn't a real one, which is more disordered and has many routes. ", "lab_check": "This sort missed its lab check, of activation energies along wires' interfaces. Differences between liners or caps were off by 0.39 eV, or 128% of their measured size. Real liners and caps are often amorphous, and ours are crystals.", "clean_interface": {"method": "r²SCAN", "surface_cells_of_wire_and_partner": [3, 13], "angle_between_their_shortest_lattice_vectors_deg": 16.1, "wire_strain_percent": 0, "partner_principal_strains_percent": [2.7, 2.7], "wire_thickness_A": 14.1, "partner_thickness_A": 8.5, "wire_atoms_in_a_full_layer": 12, "wire_atoms_added_at_the_interface": 0, "wires_outer_layers": [{"atoms": 12, "spacing_from_the_partners_first_layer_A": 2.17}], "pairs_across_the_interface": {"Al-Ru": {"shortest_A": 2.42, "within_3.2_A": {"pairs_per_nm2": 31.1, "mean_A": 2.71}}, "Sc-Ru": {"shortest_A": 2.45, "within_3.79_A": {"pairs_per_nm2": 15.0, "mean_A": 3.11}}}, "work_of_separation_J_m2": 3.97, "work_of_parting_one_layer_within_the_wire_J_m2": 2.54, "found_by": "learned potentials' searches over translations and the number of the wire's formula units, with the lowest forms relaxed in r²SCAN. The orientation and termination were chosen, and the interface was kept sharp."}, "doubts": ["Some of these results are doubtful; see the notes after them."], "in_the_perfect_crystal": [{"defect": "S in place of Al, with one Al vacancy", "searched": {"PET-MAD": {"starts": 32, "forms": 14, "paths": 42}, "r²SCAN": {"forms": 3, "paths": 3}}, "forms": [{"form": "A", "S": {"neighbours_A": {"Al": [2.57, 2.58, 2.66], "Sc": [2.76, 2.77, 2.85, 2.86]}, "next_atom_beyond_those_A": 3.38, "Voronoi_volume_A3": 18.8, "from_the_nearest_Al_site_A": 0.59, "Bader_charge_e": -1.63}, "emptiest_Al_site_before_it_was_emptied": {"neighbours_A": {"Sc": [2.89, 2.89, 2.89, 2.89], "Al": [2.89, 2.89, 2.89, 2.89, 2.89, 2.89, 2.89, 2.89]}, "next_atom_beyond_those_A": 4.09, "Voronoi_volume_A3": 17.1}, "nearest_atom_to_that_site_now_A": 2.48, "S_to_that_A": 2.48, "over_the_lowest_form_eV": {"r²SCAN": 0.0}}, {"form": "B", "S": {"neighbours_A": {"Al": [2.64, 2.64, 2.65, 2.65], "Sc": [2.78, 2.78, 2.83, 2.83]}, "next_atom_beyond_those_A": 3.35, "Voronoi_volume_A3": 16.9, "from_the_nearest_Al_site_A": 0.52, "Bader_charge_e": -1.7}, "emptiest_Al_site_before_it_was_emptied": {"neighbours_A": {"Sc": [2.89, 2.89, 2.89, 2.89], "Al": [2.89, 2.89, 2.89, 2.89, 2.89, 2.89, 2.89, 2.89]}, "next_atom_beyond_those_A": 4.09, "Voronoi_volume_A3": 17.1}, "nearest_atom_to_that_site_now_A": 2.85, "S_to_that_A": 4.1, "over_the_lowest_form_eV": {"r²SCAN": 0.63}}], "main_hops": [{"hop": 1, "between_forms": ["A", "A"], "atoms_that_move_A": [["S", 2.0]], "S_at_the_top": {"neighbours_A": {"Al": [2.43, 2.43], "Sc": [2.55, 2.56]}, "next_atom_beyond_those_A": 3.06, "Voronoi_volume_A3": 20.6, "Bader_charge_e": -1.56}, "top_over_its_two_ends_eV": {"r²SCAN": [0.39, 0.39]}, "top_over_the_lowest_form_eV": {"r²SCAN": 0.39}}, {"hop": 2, "between_forms": ["A", "B"], "atoms_that_move_A": [["Al", 2.94]], "Al_at_the_top": {"neighbours_A": {"Al": [2.51, 2.51, 2.78, 2.88], "Sc": [2.82, 2.82]}, "next_atom_beyond_those_A": 3.49, "Voronoi_volume_A3": 21.2, "Bader_charge_e": -0.81}, "top_over_its_two_ends_eV": {"r²SCAN": [1.4, 0.77]}, "top_over_the_lowest_form_eV": {"r²SCAN": 1.4}}], "lowest_route_in_any_direction": {"hops_in_a_repeat": 7, "repeat_A": 4.09, "highest_hop": 2, "migration_barrier_eV": {"r²SCAN": 1.4, "PBEsol": 1.35, "RPBE": 1.23}}}], "at_the_interface": [{"defect": "S in place of Al, with one Al vacancy", "searched": {"PET-MAD": {"starts": 134, "forms": 111, "paths": 279}, "r²SCAN": {"forms": 24, "paths": 19, "further_tops_looked_at": 17}}, "forms": [{"form": "A", "S": {"height_A": -1.56, "neighbours_A": {"Al": [2.53, 2.85, 2.93, 3.15], "Sc": [2.55, 2.64, 2.68], "Ru": [2.57]}, "next_atom_beyond_those_A": 3.35, "Voronoi_volume_A3": 17.5, "from_the_nearest_Al_site_A": 1.05, "Bader_charge_e": -1.47}, "emptiest_Al_site_before_it_was_emptied": {"height_A": -3.51, "neighbours_A": {"Al": [2.85, 2.88, 2.89, 2.89, 2.89, 2.91, 2.91, 3.06], "Sc": [2.87, 2.88, 2.89, 2.91]}, "next_atom_beyond_those_A": 4.07, "Voronoi_volume_A3": 17.3}, "nearest_atom_to_that_site_now_A": 2.42, "S_to_that_A": 2.42, "over_the_lowest_form_eV": {"r²SCAN": 0.0}}, {"form": "B", "S": {"height_A": -3.09, "neighbours_A": {"Al": [2.47], "Sc": [2.59, 2.65, 2.67, 2.86, 3.05]}, "next_atom_beyond_those_A": 3.37, "Voronoi_volume_A3": 19.9, "from_the_nearest_Al_site_A": 1.06, "Bader_charge_e": -1.54}, "emptiest_Al_site_before_it_was_emptied": {"height_A": -3.51, "neighbours_A": {"Al": [2.85, 2.88, 2.89, 2.89, 2.89, 2.91, 2.91, 3.06], "Sc": [2.87, 2.88, 2.89, 2.91]}, "next_atom_beyond_those_A": 4.07, "Voronoi_volume_A3": 17.3}, "nearest_atom_to_that_site_now_A": 1.68, "S_to_that_A": 2.23, "host_atoms_well_off_their_sites": 6, "over_the_lowest_form_eV": {"r²SCAN": 0.05}}, {"form": "C", "S": {"height_A": -3.69, "neighbours_A": {"Sc": [2.6, 2.7, 2.71, 2.8], "Al": [2.82, 2.85, 3.0, 3.1, 3.13, 3.41, 3.44]}, "next_atom_beyond_those_A": 3.84, "Voronoi_volume_A3": 18.9, "from_the_nearest_Al_site_A": 0.27, "Bader_charge_e": -1.46}, "emptiest_Al_site_before_it_was_emptied": {"height_A": -3.51, "neighbours_A": {"Al": [2.85, 2.87, 2.89, 2.91, 2.91, 2.92, 2.99, 3.04], "Sc": [2.85, 2.88, 2.91, 2.94]}, "next_atom_beyond_those_A": 3.91, "Voronoi_volume_A3": 17.5}, "nearest_atom_to_that_site_now_A": 2.64, "S_to_that_A": 2.72, "over_the_lowest_form_eV": {"r²SCAN": 0.73}}, {"form": "D", "S": {"height_A": -3.31, "neighbours_A": {"Al": [2.48, 2.59, 2.96], "Sc": [2.57, 2.63, 2.74, 2.98]}, "next_atom_beyond_those_A": 3.3, "Voronoi_volume_A3": 17.5, "from_the_nearest_Al_site_A": 0.86, "Bader_charge_e": -1.65}, "emptiest_Al_site_before_it_was_emptied": {"height_A": -1.03, "neighbours_A": {"Ru": [2.53, 2.53, 3.16, 3.23], "Al": [2.64, 2.66, 2.99, 2.99, 3.11, 3.12], "Sc": [2.88, 2.91, 2.99]}, "next_atom_beyond_those_A": 4.14, "Voronoi_volume_A3": 16.2}, "nearest_atom_to_that_site_now_A": 2.2, "S_to_that_A": 2.63, "host_atoms_well_off_their_sites": 1, "over_the_lowest_form_eV": {"r²SCAN": 0.96}}, {"form": "E", "S": {"height_A": -3.74, "neighbours_A": {"Sc": [2.66, 2.69, 2.77, 2.8], "Al": [2.73, 2.8, 2.82, 2.83]}, "next_atom_beyond_those_A": 3.2, "Voronoi_volume_A3": 17.2, "from_the_nearest_Al_site_A": 0.27, "Bader_charge_e": -1.55}, "emptiest_Al_site_before_it_was_emptied": {"height_A": -1.08, "neighbours_A": {"Ru": [2.45, 2.79, 2.88], "Al": [2.66, 2.89, 2.9, 2.91, 2.94, 3.12], "Sc": [2.89, 2.92, 3.08]}, "next_atom_beyond_those_A": 3.72, "Voronoi_volume_A3": 16.5}, "nearest_atom_to_that_site_now_A": 2.04, "S_to_that_A": 4.13, "over_the_lowest_form_eV": {"r²SCAN": 1.15}}], "main_hops": [{"hop": 1, "between_forms": ["D", "E"], "atoms_that_move_A": [["Al", 1.66], ["S", 1.03]], "S_at_the_top": {"height_A": -3.61, "neighbours_A": {"Sc": [2.59, 2.62, 2.74, 2.8], "Al": [2.93, 2.93, 2.98, 3.0, 3.0, 3.02, 3.18]}, "next_atom_beyond_those_A": 3.49, "Voronoi_volume_A3": 17.2, "Bader_charge_e": -1.46}, "top_over_its_two_ends_eV": {"r²SCAN": [0.32, 0.13]}, "top_over_the_lowest_form_eV": {"r²SCAN": 1.28}}, {"hop": 2, "between_forms": ["one that isn't listed", "one that isn't listed"], "atoms_that_move_A": [["Al", 1.99], ["S", 1.0], ["Sc", 0.96], ["Al", 0.95], ["Al", 0.84]], "S_at_the_top": {"height_A": -3.76, "neighbours_A": {"Sc": [2.65, 2.71, 2.75, 2.85], "Al": [2.71, 2.76, 2.81, 2.85, 3.15, 3.29]}, "next_atom_beyond_those_A": 3.7, "Voronoi_volume_A3": 17.9, "Bader_charge_e": -1.58}, "top_over_the_lowest_form_eV": {"r²SCAN": 1.72}}, {"hop": 3, "between_forms": ["E", "C"], "atoms_that_move_A": [["Al", 3.05], ["Al", 2.17], ["Al", 1.92]], "Al_at_the_top": {"height_A": -2.23, "neighbours_A": {"Al": [2.51, 2.61, 2.7, 2.77, 2.8], "Sc": [2.85, 2.89, 3.08], "Ru": [3.26]}, "next_atom_beyond_those_A": 3.65, "Voronoi_volume_A3": 19.0}, "top_over_its_two_ends_eV": {"r²SCAN": [0.63, 1.05]}, "top_over_the_lowest_form_eV": {"r²SCAN": 1.78}}], "lowest_route_along_[10-1]": {"highest_hop": 3, "migration_barrier_eV": {"r²SCAN": 1.78, "PBEsol": 1.87, "RPBE": 1.61}}, "lowest_route_along_[-12-1]": {"highest_hop": 3, "migration_barrier_eV": {"r²SCAN": 1.78, "PBEsol": 1.87, "RPBE": 1.61}}}], "result": {"in the perfect crystal": {"migration_barrier_eV": {"r²SCAN": 1.4, "PBEsol": 1.35, "RPBE": 1.23}}, "along [10-1]": {"migration_barrier_eV": {"r²SCAN": 1.78, "PBEsol": 1.87, "RPBE": 1.61}}, "along [-12-1]": {"migration_barrier_eV": {"r²SCAN": 1.78, "PBEsol": 1.87, "RPBE": 1.61}}, "segregation_energy_eV_negative_if_bound": {"r²SCAN": -1.15, "PBEsol": -1.06, "RPBE": -0.96}, "easiest_top_over_the_lowest_state_in_the_perfect_crystal_eV": {"r²SCAN": 0.63, "PBEsol": 0.81, "RPBE": 0.65}, "easiest_direction_less_the_perfect_crystal_eV": {"r²SCAN": 0.38, "PBEsol": 0.52, "RPBE": 0.38}, "agreement": "The methods agree on the sign. In r²SCAN, PBEsol and RPBE the migration barrier is higher along the interface. They span 0.14 eV, or 27% of the largest.", "with_the_segregation_energy_counted": {"about": "That difference plus the segregation energy is the change in the activation energy of the flux that this defect carries, while it's dilute and in equilibrium with the perfect crystal. A strongly bound one soon fills its sites, and then gains less. Another defect may carry more.", "easiest_direction_less_the_perfect_crystal_eV": {"r²SCAN": -0.77, "PBEsol": -0.54, "RPBE": -0.58}, "agreement": "The methods agree on the sign. In r²SCAN, PBEsol and RPBE that flux has a lower activation energy along the interface. They span 0.23 eV, or 30% of the largest."}, "log10_rates": {"about": "The common logarithm of (kT/h) exp(−E/kT), per second, with that migration barrier as E. The prefactor is assumed, and entropies and correlation are left out, so it may be off by a few powers of ten. It's for a defect that is already there.", "at_100_C": {"easiest direction": {"r²SCAN": -11.2, "PBEsol": -12.4, "RPBE": -8.9, "spread": 3.5}, "perfect crystal": {"r²SCAN": -6.0, "PBEsol": -5.3, "RPBE": -3.7, "spread": 2.3}}, "at_400_C": {"easiest direction": {"r²SCAN": -0.2, "PBEsol": -0.9, "RPBE": 1.1, "spread": 2.0}, "perfect crystal": {"r²SCAN": 2.7, "PBEsol": 3.0, "RPBE": 3.9, "spread": 1.2}}}}, "structures": {"of": "S in place of Al, with one Al vacancy, at the interface, relaxed in r²SCAN", "cell_A": [[8.6688, 5.0049, 0.0], [-8.6688, 5.0049, 0.0], [0.0, 0.0, 22.5399]], "interface_at_z_A": 11.27, "symbols": "Sc Sc Sc Ru Ru Ru Ru Ru Ru Ru Ru Ru Ru Ru Ru Ru Al Al Al Al Al Al Al Al Al Sc Sc Sc Sc Sc Sc Sc Sc Sc Sc Sc Sc Sc Sc Sc Ru Ru Ru Ru Ru Ru Ru Ru Ru Ru Ru Ru Ru Ru Ru Ru Ru Ru Ru Ru Ru Ru Ru Ru Ru Ru Ru Ru Ru Ru Ru Ru Ru Ru Ru Ru Ru Ru Ru Al Al Al Al Al Al Al Al Al Al Al Al Al Al Al Al Al Al Al Al Al Al Al Al Al Al Al Al Al Al Al Al Al Al Al Al Al Al Al Al Al Al Al S", "lowest_form_A": [[7.65, 5.26, 20.9], [4.94, 0.14, 20.9], [2.06, 5.36, 20.9], [0.11, 9.89, 18.63], [6.02, 5.8, 18.59], [6.72, 3.17, 18.53], [3.34, 6.51, 18.59], [3.98, 3.91, 18.59], [4.71, 1.31, 18.63], [0.72, 7.21, 18.53], [1.17, 4.57, 18.63], [2.0, 1.92, 18.66], [2.73, -0.8, 18.59], [7.22, 0.38, 18.53], [7.95, -2.36, 18.59], [5.3, -1.54, 18.59], [0.63, 2.82, 20.7], [1.9, 0.29, 20.7], [6.41, -2.28, 20.7], [6.25, 2.61, 20.84], [7.94, 0.26, 20.84], [3.46, 2.65, 20.7], [3.43, 7.84, 20.7], [4.82, 5.2, 20.7], [0.46, 7.9, 20.84], [1.98, 8.49, 0.66], [7.75, -1.55, 0.67], [4.83, 3.46, 0.67], [4.84, 6.73, 3.05], [1.94, 1.73, 3.04], [7.72, 1.73, 3.05], [7.7, 4.97, 5.41], [4.8, -0.02, 5.42], [1.92, 4.97, 5.43], [1.9, 8.23, 7.77], [7.64, -1.8, 7.91], [4.82, 3.23, 7.81], [5.23, 6.24, 9.92], [1.73, 1.62, 10.12], [7.68, 1.4, 10.06], [7.62, -3.77, 12.28], [4.9, 7.12, 12.3], [5.48, 4.37, 12.4], [2.24, 7.77, 12.38], [2.9, 5.12, 12.35], [3.55, 2.39, 12.36], [8.18, 3.5, 12.37], [0.31, 5.83, 12.34], [0.94, 3.09, 12.45], [1.57, 0.34, 12.35], [6.22, 1.69, 12.32], [7.04, -1.06, 12.38], [4.31, -0.26, 12.32], [0.02, 0.04, 14.41], [6.02, 5.86, 14.41], [6.65, 3.15, 14.44], [3.36, 6.6, 14.44], [3.97, 3.9, 14.46], [4.68, 1.23, 14.45], [0.68, 7.35, 14.44], [1.34, 4.65, 14.46], [2.04, 1.92, 14.47], [2.72, -0.72, 14.46], [7.34, 0.46, 14.42], [8.02, -2.32, 14.43], [5.38, -1.48, 14.43], [7.59, -3.86, 16.51], [4.9, 6.96, 16.5], [5.55, 4.3, 16.51], [2.25, 7.72, 16.51], [2.86, 5.02, 16.52], [3.55, 2.35, 16.53], [8.26, 3.49, 16.48], [0.2, 5.78, 16.48], [0.88, 3.07, 16.52], [1.58, 0.4, 16.52], [6.22, 1.61, 16.49], [6.89, -1.14, 16.5], [4.25, -0.32, 16.52], [3.4, 0.97, 0.65], [4.86, -1.55, 0.66], [0.52, 0.97, 0.66], [0.52, 5.99, 0.7], [1.97, 3.47, 0.64], [6.32, 0.96, 0.69], [6.27, 5.97, 0.69], [7.72, 3.46, 0.68], [3.42, 5.98, 0.7], [6.29, -0.79, 3.07], [7.72, -3.28, 3.06], [3.38, -0.78, 3.04], [3.4, 4.22, 3.06], [4.83, 1.73, 3.05], [0.5, 4.23, 3.05], [0.5, 9.23, 3.03], [1.94, 6.74, 3.06], [6.27, 4.22, 3.06], [0.43, 2.48, 5.45], [1.92, -0.04, 5.38], [6.25, -2.53, 5.46], [6.25, 2.51, 5.44], [7.69, -0.05, 5.43], [3.36, 2.48, 5.44], [3.35, 7.49, 5.41], [4.82, 5.0, 5.46], [0.48, 7.48, 5.41], [3.34, 0.73, 7.81], [4.76, -1.76, 7.81], [0.49, 0.69, 7.69], [0.49, 5.73, 7.78], [1.9, 3.27, 7.81], [6.2, 0.72, 7.78], [7.71, 3.25, 7.8], [3.36, 5.72, 7.79], [5.91, -0.98, 10.25], [3.25, -1.12, 10.26], [3.54, 3.93, 10.28], [4.7, 1.44, 10.26], [0.37, 4.1, 10.33], [0.62, 8.95, 10.26], [2.0, 6.38, 10.26], [6.47, 3.74, 10.31], [7.77, -3.72, 9.71]], "top_of_the_easiest_route_A": [[7.65, 5.26, 20.9], [4.94, 0.14, 20.9], [2.06, 5.36, 20.9], [0.11, 9.89, 18.63], [6.02, 5.8, 18.59], [6.72, 3.17, 18.53], [3.34, 6.51, 18.59], [3.98, 3.91, 18.59], [4.71, 1.31, 18.63], [0.72, 7.21, 18.53], [1.17, 4.57, 18.63], [2.0, 1.92, 18.66], [2.73, -0.8, 18.59], [7.22, 0.38, 18.53], [7.95, -2.36, 18.59], [5.3, -1.54, 18.59], [0.63, 2.82, 20.7], [1.9, 0.29, 20.7], [6.41, -2.28, 20.7], [6.25, 2.61, 20.84], [7.94, 0.26, 20.84], [3.46, 2.65, 20.7], [3.43, 7.84, 20.7], [4.82, 5.2, 20.7], [0.46, 7.9, 20.84], [1.92, 8.68, 0.65], [7.7, -1.37, 0.66], [4.78, 3.66, 0.65], [4.76, 7.04, 3.02], [1.85, 2.02, 2.99], [7.64, 2.02, 3.04], [7.56, 5.4, 5.39], [4.64, 0.43, 5.48], [1.79, 5.41, 5.42], [1.83, 8.99, 7.75], [7.59, -1.16, 7.77], [4.49, 3.64, 7.7], [4.16, 6.96, 10.05], [1.87, 2.11, 9.9], [7.11, 2.32, 10.15], [7.63, -3.97, 12.31], [5.04, 6.84, 12.39], [5.65, 4.13, 12.4], [2.36, 7.69, 12.42], [2.86, 5.01, 12.23], [3.55, 2.21, 12.38], [8.33, 3.4, 12.34], [0.25, 5.81, 12.42], [0.89, 3.05, 12.32], [1.61, 0.38, 12.36], [6.22, 1.41, 12.38], [6.94, -1.2, 12.37], [4.32, -0.44, 12.39], [0.06, -0.04, 14.45], [6.06, 5.73, 14.46], [6.73, 3.03, 14.44], [3.39, 6.47, 14.43], [3.98, 3.83, 14.4], [4.68, 1.15, 14.47], [0.73, 7.31, 14.46], [1.36, 4.56, 14.42], [2.01, 1.91, 14.45], [2.71, -0.77, 14.47], [7.34, 0.35, 14.46], [8.04, -2.37, 14.44], [5.36, -1.59, 14.47], [7.61, -3.9, 16.52], [4.9, 6.9, 16.51], [5.56, 4.22, 16.5], [2.28, 7.67, 16.52], [2.86, 4.97, 16.51], [3.55, 2.33, 16.52], [8.28, 3.44, 16.5], [0.22, 5.73, 16.48], [0.89, 3.04, 16.52], [1.59, 0.38, 16.53], [6.23, 1.56, 16.5], [6.9, -1.2, 16.52], [4.25, -0.36, 16.52], [3.36, 1.15, 0.63], [4.81, -1.37, 0.68], [0.47, 1.16, 0.63], [0.47, 6.18, 0.67], [1.92, 3.65, 0.64], [6.27, 1.14, 0.68], [6.23, 6.16, 0.65], [7.67, 3.62, 0.67], [3.37, 6.18, 0.66], [6.19, -0.47, 3.06], [7.64, -2.96, 3.04], [3.31, -0.46, 3.0], [3.29, 4.55, 3.0], [4.75, 2.02, 3.02], [0.41, 4.53, 3.03], [0.4, 9.52, 3.0], [1.86, 7.06, 3.03], [6.17, 4.51, 3.02], [0.38, 2.89, 5.43], [1.74, 0.37, 5.26], [6.14, -2.09, 5.41], [6.12, 2.9, 5.39], [7.59, 0.39, 5.41], [3.22, 2.94, 5.25], [3.22, 7.97, 5.33], [4.68, 5.38, 5.35], [0.35, 7.92, 5.41], [4.7, -1.28, 7.81], [0.09, 1.28, 7.79], [0.27, 6.41, 7.82], [2.21, 4.81, 9.04], [6.14, 1.27, 7.77], [6.02, 6.32, 7.78], [7.49, 3.84, 7.79], [3.33, 6.42, 7.48], [7.37, -2.64, 10.24], [2.87, -0.63, 10.43], [4.16, 3.62, 10.5], [5.74, -0.24, 10.28], [-0.02, 4.58, 10.37], [0.22, 9.76, 10.25], [1.26, 7.06, 10.35], [6.28, 5.04, 10.19], [3.15, 1.33, 7.65]]}, "notes_on_the_results": {"doubts": ["For S in place of Al, with one Al vacancy, at the interface: in its lowest form the two sides have sheared by 0.4 Å, which one defect couldn't do to a wide interface, so its energy depends on the cell's coverage."]}, "run_times": ["search for forms and paths on the learned potential PET-MAD (123 atoms): 2,162 s on 16 vCPUs (AMD EPYC).", "force constants on the learned potential PET-MAD, from which DFT's optimiser starts, 10 runs (123 atoms): 29 to 254 s each on 8 vCPUs (AMD EPYC, Intel Xeon).", "r²SCAN relaxations of forms, paths and saddles in the DFT code, 16 runs (123 atoms): 11 to 110 s each on one H100.", "search for forms and paths on the learned potential PET-MAD, 16 runs (107 to 123 atoms): 3 to 877 s each on 8 vCPUs (AMD EPYC, Intel Xeon).", "r²SCAN single point, with a search for lower electronic states, in the DFT code, 9 runs (123 atoms): 32 to 53 s each on one H100.", "PBEsol stresses of the perfect crystal, for its lattice, in the DFT code (4 atoms): 5 s on 16 vCPUs (AMD EPYC).", "PBEsol single point, with a search for lower electronic states, in the DFT code, 4 runs (123 atoms): 17 s each on one H100.", "RPBE stresses of the perfect crystal, for its lattice, in the DFT code (4 atoms): 5 s on 16 vCPUs (AMD EPYC).", "RPBE single point, with a search for lower electronic states, in the DFT code, 4 runs (123 atoms): 17 to 24 s each on one H100.", "r²SCAN single point, with a search for lower electronic states, in the DFT code (124 atoms): 32 s on one H200.", "PBEsol single point, with a search for lower electronic states, in the DFT code (124 atoms): 15 s on one H200.", "RPBE single point, with a search for lower electronic states, in the DFT code (124 atoms): 21 s on one H200.", "r²SCAN relaxations of forms, paths and saddles in the DFT code, 5 runs (107 atoms): 215 to 302 s each on 8 vCPUs (AMD EPYC 9755).", "r²SCAN single point, with a search for lower electronic states, in the DFT code, 5 runs (107 to 108 atoms): 185 to 680 s each on 8 vCPUs (AMD EPYC, Intel Xeon).", "PBEsol single point, with a search for lower electronic states, in the DFT code, 3 runs (107 to 108 atoms): 89 to 127 s each on 8 vCPUs (AMD EPYC, AMD EPYC 9755).", "RPBE single point, with a search for lower electronic states, in the DFT code, 3 runs (107 to 108 atoms): 98 to 120 s each on 8 vCPUs (AMD EPYC, AMD EPYC 9755)."]}